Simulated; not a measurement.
{"conductor": "Cu (fcc)", "boundary": "Σ9 (111)/(-1-15)[1-10] asymmetric tilt boundary", "disorientation_deg": 38.9, "guest": "Mg", "method": "Landauer transmission from plane-wave DFT, on a structure relaxed in r²SCAN.", "no_result": [{"guests_per_nm2": 1.0, "no_result": "In the relaxation a grain distorted to its middle."}, {"guests_per_nm2": 3.01, "no_result": "In the relaxation a grain distorted to its middle."}], "run_times": ["r²SCAN relaxation between two leads, in the DFT code (110 atoms): 19 s on one H200.", "r²SCAN relaxation of a bicrystal and its third vector, in the DFT code, 2 runs (216 atoms): 43 to 385 s each on 32 vCPUs (AMD EPYC).", "r²SCAN relaxation of a bicrystal and its third vector, in the DFT code, 2 runs (72 atoms): 71 to 249 s each on 16 vCPUs (AMD EPYC, Intel Xeon)."]}